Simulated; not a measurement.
{"property": "nucleation of a metal on a surface: a small cluster, flat against heaped", "metal": "Ti", "atoms": 3, "substrate": "Ru(0001)", "series": ["Ti clusters on Ru(0001), by the number of atoms", "Clusters of 3 atoms on Ru(0001), by the metal", "Clusters of 3 Ti atoms, by the substrate"], "slab": "The slab was cut from the bulk crystal, and its lowest 32 atoms are held. Its cell has 64 atoms.", "method": "Plane-wave PAW DFT, with a dipole correction, a 3×3 k-mesh and 0.15 eV of Gaussian smearing, from which the energies are extrapolated to none. r²SCAN+rVV10 (cutoff 450 eV) chose the structures. RPBE (420 eV) and PBEsol (420 eV) relaxed those again wherever they give a value, with no wider search. Each of these has its own lattice constant, with r²SCAN+rVV10's c/a. In the DFT code each final energy had a search for lower electronic states with collinear spins, which doesn't try every magnetic order. There is no spin–orbit, zero-point or thermal term, and no vibrations were calculated. The free atom is in each method's lowest state, which needn't be the real atom's.", "search": "The learned potentials PET-MAD-S v1.6.0 and PET-OMat-S v1.0.0 (with D3) relaxed 200 random, grown and altered starts, and any that split or came within 4.3 Å of its periodic image was dropped. r²SCAN+rVV10 at 450 eV on a 2×2 k-mesh shifted off Γ began to relax 7 of their low structures, and went on with 2, of which 1 had the full settings. A potential also chose some of the relaxations' steps, but every structure here ends on DFT's own forces (at most 0.06 eV/Å, or 0.08 in the other relaxed methods).", "definitions": "A cluster is heaped if an atom sits on top of others, or stands over 1.2 Å above one and clearly further from the slab, so an upright one counts. Any other is called flat, and can be tilted, puckered or even three-dimensional. Either may be a saddle. One under which a bond of the slab has parted counts apart, as reacted. Reactions, alloying and defects weren't searched for. But for their difference, the energies are of the lower of flat and heaped, and a positive binding is a gain.", "known_errors": "This method missed our own marks against measurements. In r²SCAN+rVV10, dimers' binding on metals had a median error of 47% (0.09 eV; always guessing the measured median gives 34%), too strong in 6 of 14, with the right sign in 10 of 11 changes over 0.1 eV. Lone atoms' binding, nearly all on metals, had a median error of 26% (0.53 eV; always guessing the measured median gives 15%), too strong in 21 of 26, with the right sign in 48 of 62 changes over 0.1 eV. Whether the flat cluster of six is the lower gave the observed wetting in 50 of 59 pairs, and wrongly said 'wets' in 9 and 'does not wet' in 0, while guessing that metals alone are wetted gets 50. No nitride, silica or passivated face was among these. A search of twice the effort from another seed, on 25 random pairs of this sort, ended over 0.1 eV lower for 8 of 129 structures and as much higher for 1 (by at most 1.2 eV, or 11% of that one's binding against free atoms). It found 6 forms that the first hadn't, and missed 3. With a denser mesh (and a metal one layer thicker) or a wider sheet, the binding per atom of 12 clusters of four against free atoms moved by at most 0.09 eV (2%). Heaped less flat moved by at most 0.11 eV (10% of its mean size), but for one case whose new search missed the lowest heap, by 2.0 eV.", "energies_eV": {"binding per atom, against lone adatoms": {"r²SCAN+rVV10": -0.05, "RPBE": -0.03, "PBEsol": -0.05}, "binding of the last atom, against a lone adatom": {"r²SCAN+rVV10": -0.02, "RPBE": 0.02, "PBEsol": -0.03}, "energy per atom over the bulk metal": {"r²SCAN+rVV10": -0.95, "RPBE": -0.77, "PBEsol": -0.86}, "binding per atom, against free atoms": {"r²SCAN+rVV10": 5.83, "RPBE": 5.58, "PBEsol": 6.69}}, "agreement_on_the_sign": {"binding per atom, against lone adatoms": "too close to tell, as a value is within 0.04 eV of zero"}, "forms_not_found": {"heaped": "Of the heaped structures that r²SCAN+rVV10 followed, 1 became flat."}, "structures_in_r²SCAN+rVV10": {"surface_cell_ang": [[10.79, 0.0], [5.39, 9.34]], "flat": {"shape": "planar", "raised_atoms": 0, "distances_between_neighbours_ang": [3.2, 3.2, 3.2], "each_atom's_nearest_in_the_slab_ang": ["Ru 2.26, Ru 2.43, Ru 2.44", "Ru 2.26, Ru 2.43, Ru 2.44", "Ru 2.26, Ru 2.43, Ru 2.43"], "heights_over_the_clean_slab's_highest_atom_but_H_ang": [1.86, 1.86, 1.86], "largest_move_of_a_slab_atom_but_H_ang": 0.18, "bader_charge_e": 3.07, "atoms'_Hirshfeld_moments_muB": [0.0, 0.0, 0.0], "moment_of_the_cell_muB": 0.0, "work_function_eV": 3.36, "binding_within_the_cluster_lifted_off_and_frozen_eV": 2.54, "binding_of_that_frozen_cluster_to_the_slab_eV": 14.94, "distance_to_its_periodic_image_ang": 7.6, "atoms_from_its_middle_ang": ["Ti 0.00 1.85 0.00", "Ti 1.60 -0.92 0.00", "Ti -1.60 -0.92 0.00"], "nearest_slab_atoms_ang": ["Ru 0.00 3.20 -1.81", "Ru 2.77 -1.60 -1.81", "Ru -2.78 -1.60 -1.81", "Ru 0.00 -1.62 -1.69", "Ru -1.41 0.81 -1.69", "Ru 1.40 0.81 -1.69"]}}, "lone_adatom": {"binding_against_the_free_atom_eV": {"r²SCAN+rVV10": 5.88, "RPBE": 5.61, "PBEsol": 6.74}, "in_r²SCAN+rVV10": {"each_atom's_nearest_in_the_slab_ang": ["Ru 2.37, Ru 2.37, Ru 2.37"], "heights_over_the_clean_slab's_highest_atom_but_H_ang": [1.76], "largest_move_of_a_slab_atom_but_H_ang": 0.1, "bader_charge_e": 1.12, "atoms'_Hirshfeld_moments_muB": [0.0], "moment_of_the_cell_muB": 0.0, "work_function_eV": 4.33}}, "free_atom's_unpaired_electrons": {"r²SCAN+rVV10": 4.0, "RPBE": 3.7, "PBEsol": 4.0}, "bulk_metal_cohesive_energy_eV": {"r²SCAN+rVV10": 4.87, "RPBE": 4.81, "PBEsol": 5.82}, "clean_slab_in_r²SCAN+rVV10": {"work_function_eV": 5.15}, "other_runs": "Those of the lone adatom, the clean slab and the other references are in this pair's record of two atoms, and each smaller cluster's in its own.", "run_times": ["search for a cluster's structures on the learned potential PET-MAD-S v1.6.0 (67 atoms): 321 s on 8 vCPUs (Intel Xeon).", "search for a cluster's structures on the learned potential PET-OMat-S v1.0.0 (67 atoms): 233 s on 8 vCPUs (Intel Xeon).", "r²SCAN+rVV10 points of a first look at a cluster (first steps chosen on PET-MAD-S v1.6.0, corrected to them), in the DFT code, 3 runs (67 atoms): 326 to 574 s each on 8 vCPUs (AMD EPYC).", "r²SCAN+rVV10 points of a first look at a cluster (first steps chosen on PET-OMat-S v1.0.0, corrected to them), in the DFT code, 4 runs (67 atoms): 290 to 463 s each on 8 vCPUs (AMD EPYC).", "r²SCAN+rVV10 points that relax a cluster (first steps chosen on PET-OMat-S v1.0.0, corrected to them), in the DFT code (67 atoms): 1,502 s on 8 vCPUs (AMD EPYC).", "r²SCAN+rVV10 points that relax a cluster, with the search for lower states (first steps chosen on PET-MAD-S v1.6.0, corrected to them), in the DFT code (67 atoms): 1,522 s on 16 vCPUs (AMD EPYC).", "RPBE points that relax a cluster, with the search for lower states (first steps chosen on PET-MAD-S v1.6.0, corrected to them), in the DFT code (67 atoms): 350 s on 16 vCPUs (AMD EPYC).", "PBEsol points that relax a cluster, with the search for lower states (first steps chosen on PET-MAD-S v1.6.0, corrected to them), in the DFT code (67 atoms): 344 s on 16 vCPUs (AMD EPYC).", "r²SCAN+rVV10 single points of a cluster lifted off its slab, with the search for lower states, in the DFT code (3 atoms): 473 s on 8 vCPUs (AMD EPYC)."]}